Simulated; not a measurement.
{"formula": "Fr2KNbTe4", "space_group": "I-42m", "property": "Bader charges", "method": {"name": "r²SCAN+rVV10, with Bader's analysis of the density", "program": "our DFT code", "known_error": "In our tests on over 100 crystals, our DFT code's and VASP's mean charges of an element differed by 0.01 e in the median, and by about 0.3 e at most, in perchlorates, where our DFT code's match a calculation with all the electrons."}, "notes": ["A Bader charge is not an oxidation state: in a salt it's usually smaller, and in an alloy it also counts how the atoms share the space.", "Our own script averages the atoms' charges, and gives any maximum of the density on a bond between two like atoms of a non-metal or metalloid to those atoms.", "The values leave out spin–orbit coupling.", "The remaining notes are on the crystal's structure and ground state.", "Nearly all the compounds of Fr from which the hull is built are copies of like elements' compounds, so a missing competing phase is likelier than usual.", "The gap in r²SCAN+rVV10 is typically 20 to 30% too narrow, by our tests.", "With spin–orbit coupling a gap in r²SCAN+rVV10 is usually too narrow, so it needn't be nearer the real one than the gap without."], "structure": {"cell": {"a": 9.275, "c": 8.414}, "sites": [["Fr", "4c", 0, 0.5, 0], ["K", "2a", 0, 0, 0], ["Nb", "2b", 0, 0, 0.5], ["Te", "8i", 0.1631, 0.1631, 0.3181]], "relaxed_in": "r²SCAN+rVV10", "starting_structure": "a guess, made by putting other elements into another crystal's structure, with its cell estimated from like compounds, by learned potentials and a fit to DFT's volumes"}, "values": {"mean_charges_e": {"Fr": 0.77, "K": 0.81, "Nb": 1.39, "Te": -0.94}, "mean_basin_volumes_Å3": {"Fr": 44.8, "K": 25.1, "Nb": 18.6, "Te": 57.2}}, "ground_state": {"method": "r²SCAN+rVV10", "program": "our DFT code", "energy_above_hull_meV_per_atom": 5, "magnetic_order": "none"}, "run_times": {"this_property": ["Our DFT code, r²SCAN+rVV10 single point with Bader charges (8 atoms, 5×5×5 k-mesh): 53 s on 4 vCPUs (Intel Xeon)."]}}